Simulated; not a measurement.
{"formula": "Ba4Pt9In13", "space_group": "P-6m2", "property": "Bader charges", "method": {"name": "r²SCAN, with Bader's analysis of the density", "program": "our DFT code", "known_error": "In our tests on over 100 crystals, our DFT code's and VASP's mean charges of an element differed by 0.01 e in the median, and by about 0.3 e at most, in perchlorates, where our DFT code's match a calculation with all the electrons."}, "notes": ["Sites are numbered by element in the order of the structure's list, and are given only where an element's atoms differ by 0.05 e or more.", "A Bader charge is not an oxidation state: in a salt it's usually smaller, and in an alloy it also counts how the atoms share the space.", "Our own script averages the atoms' charges, and gives any maximum of the density on a bond between two like atoms of a non-metal or metalloid to those atoms.", "Electrons between the atoms, as in an electride, count as an atom's unless the density has a maximum there.", "The values leave out spin–orbit coupling."], "values": {"mean_charges_e": {"Ba": 1.3, "Pt": -1.29, "In": 0.5}, "charges_of_unlike_sites_e": {"Pt1": -1.39, "Pt2": -1.1, "Pt3": -1.39, "In1": 0.18, "In2": 0.49, "In3": 0.62, "In4": 0.49}, "mean_basin_volumes_Å3": {"Ba": 26.1, "Pt": 26.9, "In": 20.3}}, "structure": {"cell": {"a": 12.488, "c": 4.522}, "sites": [["Ba", "1a", 0, 0, 0], ["Ba", "3k", 0.4625, 0.5375, 0.5], ["Pt", "3j", 0.208, 0.792, 0], ["Pt", "3j", 0.5894, 0.4106, 0], ["Pt", "3k", 0.8732, 0.1268, 0.5], ["In", "1c", "1/3", "2/3", 0], ["In", "3k", 0.1334, 0.8666, 0.5], ["In", "3k", 0.7482, 0.2518, 0.5], ["In", "6l", 0.3297, 0.0441, 0]], "relaxed_in": "r²SCAN", "starting_structure": "a guess, made by putting other elements into another crystal's structure, and relaxing or resizing it with learned potentials"}, "ground_state": {"method": "r²SCAN", "program": "our DFT code", "energy_above_hull_meV_per_atom": 0, "magnetic_order": "none"}, "run_times": {"this_property": ["Our DFT code, r²SCAN single point with Bader charges (26 atoms, 176 k-points): 74 s on 16 vCPUs (Intel Xeon)."]}}